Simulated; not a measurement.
{"formula": "Ta2CrRu5B2", "space_group": "P4/mbm", "property": "orbital make-up of the electronic states", "method": {"name": "r²SCAN, with Löwdin's projections of the states", "program": "our DFT code", "known_error": "In our tests on 61 crystals, our DFT code and VASP agreed within 0.05 eV on a centre and 1 point on a share nine times in ten, but another choice of orbitals often changes a share by 10 to 60% of itself, and typically moves a centre by 0.1 eV, or by 0.3 for an early metal's d and 0.7 for a metal's p."}, "notes": ["Our DFT code projects the states on free atoms' orbitals, made orthogonal by Löwdin's method, and our own script averages over energy, so counts and shares are approximate.", "A shell's centre is the mean energy of the middle 80% of its filled states, over all its element's atoms, and its marks are the means around their 10% and 90% points. Its count includes its share of the bonds, so a formally empty shell has one too.", "Energies are from the Fermi level, and states are counted down to −12 eV, or −17 for Ta 5d, Cr 3d and B 2p. A shell may have gaps between its marks, so its centre is a mean and needn't be a level. Weight in a distant band can pull a mark far out, and the centre too.", "Densities of states are of both spins, and are converged to about 5%, except beside narrow peaks and in dips. Those at the Fermi level are averaged over about 0.1 eV, so beside a steep edge they take in its tail.", "The rest of the states lies in shells that aren't named, such as most elements' outer s, or in no orbital, as between the atoms. Most metals' empty p shells aren't projected on, so their neighbours' counts and shares take in part of that weight.", "These states are calculated without spin–orbit coupling, which would split Ta 5d.", "The remaining notes are on the crystal's structure and ground state.", "r²SCAN can give a metal moments that are too large, or that the real one lacks, and can choose the wrong order."], "structure": {"cell": {"a": 9.248, "c": 2.968}, "sites": [["Ta", "4g", 0.1773, 0.6773, 0], ["Cr", "2a", 0, 0, 0], ["Ru", "2c", 0, 0.5, 0.5], ["Ru", "8j", 0.0709, 0.2149, 0.5], ["B", "4g", 0.3762, 0.8762, 0]], "relaxed_in": "r²SCAN", "starting_structure": "a guess, made by putting other elements into another crystal's structure, and relaxing or resizing it with learned potentials"}, "values": {"filled_shells": {"Ta 5d": {"electrons_per_atom": 3.7, "centre_eV": -3.11, "lower_mark_eV": -5.8, "upper_mark_eV": -0.9}, "Cr 3d": {"electrons_per_atom": 4.9, "centre_eV": -2.27, "lower_mark_eV": -4.5, "upper_mark_eV": -0.4}, "Ru 4d": {"electrons_per_atom": 7.2, "centre_eV": -3.23, "lower_mark_eV": -5.9, "upper_mark_eV": -1.1}, "B 2p": {"electrons_per_atom": 2.5, "centre_eV": -4.78, "lower_mark_eV": -6.8, "upper_mark_eV": -1.7}}, "states_at_the_fermi_level_per_eV_per_atom": 0.35, "mean_states_per_eV_per_atom_in_ranges_from_the_fermi_level": {"−1.5 to 0 eV": 0.7, "−0.3 to 0 eV": 0.38, "0 to 0.3 eV": 0.36, "0 to 1.5 eV": 0.63}, "shares_at_the_fermi_level_percent": {"Ru 4d": 40, "Cr 3d": 31, "Ta 5d": 18, "B 2p": 4, "the rest": 6}, "states_at_the_fermi_level_per_eV_per_atom_of_its_element": {"Ta 5d": 0.32, "Cr 3d": 1.1, "Ru 4d": 0.29, "B 2p": 0.066}}, "ground_state": {"method": "r²SCAN", "program": "our DFT code", "energy_above_hull_meV_per_atom": 0, "magnetic_order": "ferromagnetic"}, "notes_on_the_results": {"notes": ["Within 1.5 eV of the Fermi level the density of states, per eV and atom and averaged over about 0.1 eV, is highest (1.10) at +1.40 eV. Within 1.5 eV of the Fermi level it is lowest (0.29) at +0.35 eV."]}, "run_times": {"this_property": ["Our DFT code, r²SCAN single point with density of states (20 atoms, 192 k-points, 1,078-point k-mesh for the density of states, spin-polarised): 3.3 min on 16 vCPUs (Intel Xeon)."]}}